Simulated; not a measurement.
{"reaction": "Cu(P(CH3)3)(acac) + Cl → Cu(P(CH2)(CH3)2)(acac) + HCl", "what": "Abstraction in the gas: Cl takes H from C.", "abbreviations": {"acac": "acetylacetonate, C5H7O2"}, "about": "One reaction of two uncharged molecules in the gas. The first is a precursor for atomic layer or chemical vapour deposition, a fragment of one or the product of its earlier exchanges, and the other a co-reactant, etchant, by-product or radical that it may meet. Such reactions run where doses overlap, and are only analogues of those on a surface. The reaction was listed by rule, so the same pair may react faster in another way, and its molecules may never have been made. Each is taken as a monomer, though some, such as BH3 and many of Al's, dimerise. Formulas show which atoms are joined, and no multiple bonds.", "method": {"program": "PySCF 2.15.1, in Gaussian basis sets with density fitting. Elements beyond Kr have scalar-relativistic core potentials, and lighter ones no relativity.", "search": "The learned potential OrbMol-v2 searched each molecule's shapes, conformers and spins. It sought the path from random guesses with the bonds half made, and by drawing the free molecules together, and followed each saddle down on both sides. Isomers of one complex are taken to interconvert freely.", "structures": "The lowest few forms of each molecule and the lowest path's saddles were relaxed in ωB97X-D3(BJ), in def2-TZVP with def2-SVP on C and H. So were that path's intermediates, and the reactants' complex and the deepest one where the potential binds them by over 34 kJ/mol, in one whole spin. That functional also gave the harmonic vibrations (by finite differences), the dipoles, the Mayer bond orders and the Hirshfeld charges, whose free atoms are spherical, spin-restricted Hartree–Fock ones.", "energies": "Single points on those structures in def2-TZVPD, with no counterpoise correction. ωB97M-V is the main method, and each molecule has the spin that is lowest in it. Open shells are unrestricted, and so is a singlet saddle, pair's complex or molecule with a partly filled d shell, where ωB97X-D3(BJ) finds that lower. Those states were tested for stability only in that functional, from which the others start. The d⁰ molecules of Cr, Ru and Os were tested too, unless a doubt says otherwise, but are taken as open shells only where all four functionals prefer that by 8 kJ/mol or more, since exact exchange favours it. Other singlet molecules are restricted and untested. r²SCAN has no exact exchange, and usually puts barriers too low. Spin–orbit coupling is left out, but for the levels of free O, OH and halogen atoms, which are from separate first-order PBE0 runs in our DFT code.", "thermal_terms": "Ideal gases at 1 bar, of rigid rotors with unscaled harmonic vibrations, each in one conformer. The entropy of modes under about 100 cm⁻¹ is damped by Grimme's formula. All the methods share these terms.", "rates": "Transition-state theory from the free reactants over each saddle, with Eckart's tunnelling. That is in series with their meeting, as hard spheres 5 Å across, and with the products' parting, by detailed balance with such a meeting (or for a single product, with its falling apart at kT/h). They're forward rates, in the limit of high pressure, with any complex in a steady state. An error of 10 kJ/mol changes one eightfold at 300 °C. The shared entropies' error can be tenfold too, and isn't in the spread."}, "known_errors": ["Against measurements on small molecules, ωB97M-V missed three of our five marks. Its reaction enthalpies are off by 7 kJ/mol on average (8%) in 27 cases with no transition metal, which passed, and by 20 (24%) in 14 with one, which missed. Its 16 rates of abstraction are off threefold on average, which passed. Its 12 other rates are off twentyfold, and their changes between like cases by 106%, which missed. The worst are its only two of transition metals: Ti(NMe2)4 with NH3 is ten million times too slow, for no known reason, and Fe(CO)4 with H2, which changes spin, 20,000 times too fast. Its 20 activation energies are off by 7 kJ/mol (42%), which missed. In that order CCSD(T), which lacks that Ti case, is off by 6%, 16%, elevenfold, eightfold and 21%. Four more cases have no calculated rate. Nearly all the rates are of silanes and germanes, and none is of Mo, W, Ru, Rh or Ir, nor of an exchange between centres, a silylation, an addition to an oxo or a transfer of O.", "In 47 random cases with a rate, most of them small, a separate search from other random starts gave one over ten times higher in 1 (2%), by 300,000 times, and over ten times lower in 2.", "DFT refines only the potential's lowest saddle for a stage, unless that fails. "], "molecules": {"Cu(P(CH3)3)(acac)": {"spin": "singlet", "reacting_bonds": ["C–H 1.10 Å, order 0.94"], "charges_e": ["Cu +0.29", "C -0.17"], "dipole_D": 3.92, "symmetry_number": 1}, "Cl": {"spin": "doublet", "dipole_D": 0.0, "symmetry_number": 1}, "Cu(P(CH2)(CH3)2)(acac)": {"spin": "doublet", "charges_e": ["Cu +0.46"], "dipole_D": 2.29, "symmetry_number": 1}, "HCl": {"spin": "singlet", "reacting_bonds": ["Cl–H 1.28 Å, order 0.99"], "charges_e": ["Cl -0.13"], "dipole_D": 1.26, "symmetry_number": 1}}, "reaction_enthalpy_at_298_K_kJ_mol": {"ωB97M-V": -13.5, "PW6B95-D3(BJ)": -25.5, "PBE0-D3(BJ)": -24.3, "r²SCAN-D4": -40.4, "range": "26.9 kJ/mol, 104% of their mean size", "signs": "agree"}, "of_which_zero_point_kJ_mol": -15.7, "reaction_entropy_at_298_K_J_mol_K": 18.5, "ωB97M-V_reaction_free_energy_at_1_bar_kJ_mol": {"100 °C": -20.4, "200 °C": -22.2, "300 °C": -24.0, "400 °C": -25.9}, "paths": [{"whole_spin": "doublet", "tries": 224, "path": "The lowest found. A lower one may exist.", "stages": [{"saddle_between": "the reactants' complex and the products' complex, by descents on the potential, whose saddle is like this one", "imaginary_mode_cm-1": "1002i", "enthalpy_over_the_free_reactants_at_298_K_kJ_mol": {"ωB97M-V": -25.7, "PW6B95-D3(BJ)": -54.4, "PBE0-D3(BJ)": -68.6, "r²SCAN-D4": -99.3, "range": "73.6 kJ/mol, 119% of their mean size", "signs": "agree"}, "of_which_zero_point_kJ_mol": -17.2, "entropy_at_298_K_J_mol_K": -125.3, "parting": ["C–H 1.39 Å, order 0.43"], "forming": ["Cl–H 1.51 Å, order 0.58"], "charge_on_the_first_reactants_atoms_e": 0.28, "spin_on_them": 0.75, "structure_Å": "Cu 0.00 0.00 0.00; C 4.05 -1.02 0.44; H 4.48 -0.02 0.28; H 4.60 -1.53 1.24; H 4.17 -1.58 -0.50; C 2.57 -0.88 0.74; O 1.90 -0.29 -0.17; C 2.08 -1.38 1.96; H 2.80 -1.86 2.62; C 0.74 -1.34 2.40; C 0.40 -1.95 3.75; H -0.35 -2.74 3.61; H -0.05 -1.17 4.39; H 1.28 -2.37 4.26; O -0.25 -0.83 1.78; C -3.16 -0.48 -0.99; H -3.40 -0.88 0.01; H -4.06 -0.03 -1.44; H -2.80 -1.31 -1.62; P -1.86 0.76 -0.82; C -2.60 2.12 0.11; H -2.84 1.77 1.13; H -1.89 2.95 0.18; H -3.52 2.47 -0.39; C -1.54 1.38 -2.44; H -2.78 1.82 -2.86; H -1.26 0.62 -3.18; H -0.90 2.27 -2.48; Cl -4.15 2.30 -3.29"}], "lowest_complexes_found": [{"what": "the reactants' complex", "enthalpy_over_the_free_reactants_at_298_K_kJ_mol": {"ωB97M-V": -228.8, "PW6B95-D3(BJ)": -236.5, "PBE0-D3(BJ)": -240.2, "r²SCAN-D4": -251.7, "range": "22.9 kJ/mol, 10% of their mean size", "signs": "agree"}, "entropy_at_298_K_J_mol_K": -130.0, "parting": ["C–H 1.10 Å, order 0.93"], "forming": ["Cl–H 2.86 Å, order 0.02"], "other_bonds_between_the_two": ["Cu–Cl 2.23 Å, order 0.79"], "charge_on_the_first_reactants_atoms_e": 0.42, "spin_on_them": 0.87}]}], "rates": {"°C": [100, 200, 300, 400], "log10_rate_constant_cm3_per_molecule_and_s": {"ωB97M-V": [-9.7, -10.1, -10.5, -10.7], "PW6B95-D3(BJ)": [-9.4, -9.4, -9.3, -9.3], "PBE0-D3(BJ)": [-9.4, -9.3, -9.3, -9.3], "r²SCAN-D4": [-9.4, -9.3, -9.3, -9.3], "range": [0.3, 0.8, 1.2, 1.4]}, "ωB97M-V_log10_chance_per_collision": [-0.3, -0.8, -1.2, -1.5], "ωB97M-V_limited_at_300_°C_by": "a saddle", "ωB97M-V_tunnelling_factor_at_the_highest_saddle": [1.0, 1.0, 1.0, 1.0]}, "doubts": ["Some of these results are doubtful; see the notes after them."], "notes_on_the_results": {"doubts": ["Its highest saddle lies below the free reactants in electronic energy, where transition-state theory overstates the rate. No barrier was sought on the way into the complex before it.", "At 100 °C and 1 bar a complex's free energy in ωB97M-V is 160 kJ/mol under both the free reactants' and the products'. So once collisions have cooled it the pair can be held there, and the products may come far more slowly than this rate, which counts only free reactants."]}, "run_times": ["search over shapes, conformers and spins, with the learned potential OrbMol-v2, 2 runs (27 to 28 atoms): 76 to 117 s each on 16 vCPUs (AMD EPYC).", "ωB97X-D3(BJ) relaxations and vibrations, and single points in four functionals, in PySCF, 2 runs (27 to 28 atoms): 3,054 to 5,138 s each on 16 vCPUs (AMD EPYC).", "ωB97X-D3(BJ) relaxations and vibrations, and single points in four functionals, in PySCF, 2 runs (1 to 2 atoms): 4 to 8 s each on 4 vCPUs (AMD EPYC).", "search over shapes, conformers and spins, with the learned potential OrbMol-v2 (2 atoms): 10 s on 4 vCPUs (AMD EPYC).", "search for a reaction's path, with the learned potential OrbMol-v2, 2 runs (29 atoms): 1,201 to 1,603 s each on 16 vCPUs (AMD EPYC).", "ωB97X-D3(BJ) saddle search and vibrations, and single points in four functionals, in PySCF (29 atoms): 8,222 s on 16 vCPUs (AMD EPYC).", "ωB97X-D3(BJ) relaxation of a complex, its vibrations, and single points in four functionals, in PySCF (29 atoms): 7,769 s on 16 vCPUs (AMD EPYC)."]}